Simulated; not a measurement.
{"formula": "Ra2SbI", "space_group": "R-3m", "property": "Bader charges", "method": {"name": "r²SCAN+rVV10, with Bader's analysis of the density", "program": "our DFT code", "known_error": "In our tests on over 100 crystals, our DFT code's and VASP's mean charges of an element differed by 0.01 e in the median, and by about 0.3 e at most, in perchlorates, where our DFT code's match a calculation with all the electrons."}, "notes": ["A Bader charge is not an oxidation state: in a salt it's usually smaller, and in an alloy it also counts how the atoms share the space.", "Our own script averages the atoms' charges, and gives any maximum of the density on a bond between two like atoms of a non-metal or metalloid to those atoms.", "The values leave out spin–orbit coupling.", "The remaining notes are on the crystal's structure and ground state.", "Nearly all the compounds of Ra from which the hull is built are copies of like elements' compounds, so a missing competing phase is likelier than usual.", "The gap in r²SCAN+rVV10 is typically 20 to 30% too narrow, by our tests.", "With spin–orbit coupling a gap in r²SCAN+rVV10 is usually too narrow, so it needn't be nearer the real one than the gap without."], "structure": {"cell": {"a": 5.201, "c": 25.227}, "sites": [["Ra", "6c", 0, 0, 0.2604], ["Sb", "3a", 0, 0, 0], ["I", "3b", 0, 0, 0.5]], "relaxed_in": "r²SCAN+rVV10", "starting_structure": "a guess, made by putting other elements into another crystal's structure, with its cell estimated from like compounds, by learned potentials and a fit to DFT's volumes"}, "values": {"mean_charges_e": {"Ra": 1.38, "Sb": -1.9, "I": -0.86}, "mean_basin_volumes_Å3": {"Ra": 36.9, "Sb": 62.8, "I": 60.4}}, "ground_state": {"method": "r²SCAN+rVV10", "program": "our DFT code", "energy_above_hull_meV_per_atom": 0, "magnetic_order": "none"}, "run_times": {"this_property": ["Our DFT code, r²SCAN+rVV10 single point with Bader charges (4 atoms, 196 k-points): 11 s on 4 vCPUs (AMD EPYC)."]}}